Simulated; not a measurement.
{"formula": "Rb2Sn2S5", "space_group": "C2/c", "property": "Bader charges", "method": {"name": "r²SCAN+rVV10, with Bader's analysis of the density", "program": "our DFT code", "known_error": "In our tests on over 100 crystals, our DFT code's and VASP's mean charges of an element differed by 0.01 e in the median, and by about 0.3 e at most, in perchlorates, where our DFT code's match a calculation with all the electrons."}, "notes": ["A Bader charge is not an oxidation state: in a salt it's usually smaller, and in an alloy it also counts how the atoms share the space.", "Our own script averages the atoms' charges, and gives any maximum of the density on a bond between two like atoms of a non-metal or metalloid to those atoms.", "The values leave out spin–orbit coupling.", "The remaining notes are on the crystal's structure and ground state.", "The gap in r²SCAN+rVV10 is typically 20 to 30% too narrow, by our tests."], "values": {"mean_charges_e": {"Rb": 0.82, "Sn": 1.61, "S": -0.97}, "mean_basin_volumes_Å3": {"Rb": 26.9, "Sn": 16.9, "S": 32.0}}, "structure": {"cell": {"a": 11.079, "b": 8.016, "c": 11.772, "beta": 108.52}, "sites": [["Rb", "8f", 0.2263, 0.1712, 0.3195], ["Sn", "8f", 0.095, 0.346, 0.9428], ["S", "4e", 0, 0.8077, 0.25], ["S", "8f", 0.011, 0.3674, 0.1121], ["S", "8f", 0.1916, 0.0585, 0.0352]], "relaxed_in": "r²SCAN+rVV10", "starting_structure": "a guess, made by putting other elements into another crystal's structure, and relaxing or resizing it with learned potentials"}, "ground_state": {"method": "r²SCAN+rVV10", "program": "our DFT code", "energy_above_hull_meV_per_atom": 0, "magnetic_order": "none"}, "run_times": {"this_property": ["Our DFT code, r²SCAN+rVV10 single point with Bader charges (18 atoms, 96 k-points): 15 s on 16 vCPUs (Intel Xeon)."]}}